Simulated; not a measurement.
{"material": "P2₁3 PtAl(111) on Fm-3m Mg₂Ge(111)", "family": "metals on semiconductors and insulators", "design": {"substrate": "Mg2Ge", "film": "PtAl", "fit": 1}, "method": "One abrupt interface between two stoichiometric slabs in vacuum, at 0 K, with the film strained to the substrate. Indices are on the axes of each space group's standard setting. Each crystal was relaxed beforehand in r²SCAN+rVV10 in VASP. The learned potential PET-MAD ranked its faces and endings, and with D3 chose the arrangement, and but for magnetic metals and some other magnets set the film's thinning and inner displacements and each slab's far face, which DFT holds as they are. r²SCAN+rVV10 in our DFT code (PAW, 480 eV, dipole correction) relaxed up to 6 Å on each side of the interface, and the same atoms of each slab alone, for up to three pairs of endings. The values are those of the pair whose joined cell has the lowest energy in that DFT, once their unlike far faces are allowed for. The joined cells have the same atoms, and what one far face costs more than another is taken from single points of the same method, on slabs as wide as one repeat of the ending, which have those far faces, as the potential relaxed them, under the same top. A pair whose interface has other shares of the elements can't be compared in that way. It is placed by its work of separation less the cost of its two cuts, which is the potential's with the bare slabs' gain in DFT taken off, against a pair that differs from it in nothing else, and where two do, against the one that puts it further forward. Band edges are those of the unstrained bulk crystals in HSE06, plus any spin–orbit shift, lined up by the atoms' potentials in each slab's middle, and followed to the interface along any field there. The spin–orbit shifts of Mg₂Ge are from r²SCAN in VASP.", "check_against_measurements": {"summary": "The barriers were compared with published measurements on 249 pairs, whatever face was measured and with a pair's two barriers related by its measured gap, and were 0.45 eV off for electrons and 0.53 for holes (root mean square), with the largest misses on wide gaps. Their differences between two substrates under one metal beat predicting none, though for electrons only narrowly without the gaps of over 5 eV, but those between two metals on one substrate didn't: they were 0.44 eV off against 0.38, though 70% of those measured at 0.2 eV or more had the right sign. The works were compared with those of 62 pairs, mostly from liquid drops on ceramics or glass and then raised by 28% (the median by which the solid metals' calculated surface energies exceed their liquids' measured surface tensions), and were 0.76 J/m² too high on average, most of all on nitrides, SiC and diamond, and their differences were worse than predicting none (1.04 against 0.54 J/m²). The dipole is unchecked. Where two metals' barriers were calculated to differ by 0.65 eV or more, the measured difference was typically a third of that, so a ranking of metals is the calculation's, and may not hold in real contacts. The 25 electron barriers that were calculated at 0.6 eV or less, with 1.5 eV or more for holes, were 0.5 eV too low on average. About a fifth of the library was added after this comparison: most of its magnets, ordered alloys and semimetals, every crystal of over 24 atoms, and those with Pr, Nd or a noble gas. Eleven electron barriers with those metals, seven of them Cr's, were then 0.77 eV off, or 0.43 without Cr on BN, which was 2.2 eV too low. Three more were stopped unfinished.", "properties": {"electron barrier": {"bar": "missed, with an error in a change of substrate of 0.63 eV, against a bar of 0.40 and 1.31 for predicting no change", "least_change_taken_as_resolved": "0.65 eV"}, "hole barrier": {"bar": "missed, with an error in a change of substrate of 0.80 eV, against a bar of 0.40 and 1.71 for predicting no change", "least_change_taken_as_resolved": "0.8 eV"}}, "failed": {"a barrier's change between two metals on one substrate": "an error of 0.44 eV, against a bar of 0.40 and 0.38 for predicting no change", "work of separation": "an error in a change of 1.04 J/m², against a bar of 0.45 and 0.54 for predicting no change"}}, "known_limit": "Against measurements of liquid metals on crystals with a gap, this method's works of separation did worse than predicting no change. They are those of ideal, clean faces, and can be many times the measured ones, above all on diamond, SiC and nitrides. Our DFT code often warns that a k-mesh, which is shifted off Γ, lacks the crystal's symmetry. For 107 bulk crystals with that warning, the HSE06 gaps were within 0.1 eV of VASP's. Its effect on the slabs is untested.", "warnings": ["Nothing tests how far the two crystals would react in time, or whether this interface could be grown. Other faces, endings or oxygen contents can give very different values."], "caution": "Some of these results are doubtful; see the notes after them.", "substrate": {"formula": "Mg2Ge", "space_group": "Fm-3m", "lattice_lengths_A": [6.343, 6.343, 6.343], "face": "(111)", "cells_in_the_ending": 1, "outer_planes_before_relaxing": "Mg, Ge at 0.9 Å, Mg at 1.8 Å", "on_the_relaxed_bare_face": "each element's outermost atom lies at a depth of 0.0 Å for Mg and 0.7 Å for Ge", "hse06_gap_eV": 0.42, "r2scan_rvv10_gap_without_spin_orbit_coupling_eV": 0.39, "spin_orbit_coupling_included": true, "bare_ionisation_energy_eV": 3.32, "bare_electron_affinity_eV": 2.9}, "film": {"formula": "PtAl", "space_group": "P2_13", "lattice_lengths_A": [4.869, 4.869, 4.869], "face": "(111)", "cells_in_the_ending": 1, "outer_planes_before_relaxing": "Pt₃, Al₃ at 0.9 Å, PtAl at 1.8 Å, Pt₃ at 2.8 Å", "on_the_relaxed_bare_face": "each element's outermost atom lies at a depth of 0.0 Å for Pt and 0.5 Å for Al", "note": "The lattice lengths are the unstrained crystal's, and the bare levels the strained film's.", "bare_work_function_eV": 5.24}, "fit": "3 cells of PtAl(111) on 7 of Mg₂Ge(111), with [11-2] along [2-31], in 121.9 Å² and 267 atoms; the film is strained by −0.5% and −0.5% in the plane and +0.6% along its normal", "values": {"electron_barrier_eV": 0.44, "hole_barrier_eV": -0.02, "work_of_separation_J_per_m2": 2.02, "shortest_distance_across_A": 2.57, "interface_dipole_eV": 1.91}, "standard_errors": {"electron_barrier_eV": 0.2, "hole_barrier_eV": 0.2, "interface_dipole_eV": 0.2}, "definitions": {"electron_barrier_eV": "The substrate's conduction edge less the Fermi level.", "hole_barrier_eV": "The Fermi level less the substrate's valence edge.", "work_of_separation_J_per_m2": "The energy to part the interface into two relaxed slabs, with the film still strained.", "shortest_distance_across_A": "The shortest distance between an atom of the substrate and one of the film.", "interface_dipole_eV": "How far joining raises the film's levels against the substrate's, from where a common vacuum level puts them.", "standard_errors": "Rough allowances for tied endings, a field in a slab, charge in r²SCAN's bands or a semimetal's gap on the k-mesh. They aren't statistical, and leave out the method's own error."}, "search": ["the learned potential PET-MAD, with D3's dispersion, relaxed 96 placings of 3 pairs of endings, and has a work of separation of 2.32 J/m² for this one", "Mg₂Ge ends, before relaxing and in one cell of its face, in Mg, Ge at 0.9 Å, Mg at 1.8 Å", "PtAl ends, before relaxing and in one cell of its face, in Pt₃, Al₃ at 0.9 Å, PtAl at 1.8 Å, Pt₃ at 2.8 Å", "PtAl is chiral, and the search may have laid it in either hand"], "other_endings": ["in the same DFT with PtAl ending in Al, Pt₃ at 0.9 Å, Al₃ at 1.8 Å, PtAl at 2.7 Å, which ranks 0.08 J/m² behind: electron barrier 0.21 eV, hole barrier 0.22 eV, dipole +1.67 eV and work of separation 1.81 J/m², with a bare work function of 4.77 eV for PtAl and Pt–Mg nearest across (its joined cell's furthest atom, of Mg, moved 1.04 Å)", "in the same DFT with PtAl ending in PtAl, Pt₃ at 1.1 Å, Al₃ at 1.9 Å, PtAl at 2.9 Å, which ranks 0.19 J/m² behind: electron barrier 0.19 eV, hole barrier 0.23 eV, dipole +1.53 eV and work of separation 2.16 J/m², with a bare work function of 4.61 eV for PtAl and Pt–Ge nearest across (its joined cell's furthest atom, of Mg, moved 1.95 Å; less sure, for a rearranged joined cell)"], "bonding": "shortest distance across 2.57 Å (Pt–Mg, the film's atom first); contacts within 1.17 times their covalent radii and 0.7 Å of both atoms' shortest: Pt–Mg 23.0 per nm² at 2.57–3.24 Å, Pt–Ge 7.4 per nm² at 2.60–2.75 Å, Al–Mg 9.8 per nm² at 2.89–3.05 Å", "structure": {"cell_A": [[-2.242, 11.652, 0.0], [-8.97, -7.768, 0.0], [0.0, 0.0, 51.84]], "symbols": "Mg Ge Mg Mg Ge Mg Mg Ge Mg Mg Ge Mg Mg Ge Mg Mg Ge Mg Mg Ge Mg Mg Ge Mg Mg Ge Mg Mg Ge Mg Mg Ge Mg Mg Ge Mg Mg Ge Mg Mg Ge Mg Mg Ge Mg Mg Ge Mg Mg Ge Mg Mg Ge Mg Mg Ge Mg Mg Ge Mg Mg Ge Mg Mg Ge Mg Mg Ge Mg Mg Ge Mg Mg Ge Mg Mg Ge Mg Mg Ge Mg Mg Ge Mg Mg Ge Mg Mg Ge Mg Mg Ge Mg Mg Ge Mg Mg Ge Mg Mg Ge Mg Mg Ge Mg Mg Ge Mg Mg Ge Mg Mg Ge Mg Mg Ge Mg Mg Ge Mg Mg Ge Mg Mg Ge Mg Mg Ge Mg Mg Ge Mg Mg Ge Mg Mg Ge Mg Mg Ge Mg Mg Ge Mg Mg Ge Mg Al Pt Al Al Al Pt Pt Pt Al Pt Al Al Al Pt Pt Pt Al Pt Al Al Al Pt Pt Pt Al Pt Al Al Al Pt Pt Pt Al Pt Al Al Al Pt Pt Pt Al Pt Al Al Al Pt Pt Pt Al Pt Al Al Al Pt Pt Pt Al Pt Al Al Al Pt Pt Pt Al Pt Al Al Al Pt Pt Pt Al Pt Al Al Al Pt Pt Pt Al Pt Al Al Al Pt Pt Pt Al Pt Al Al Al Pt Pt Pt Al Pt Al Al Al Pt Pt Pt Al Pt Al Al Al Pt Pt Pt Al Pt Al Al Al Pt Pt Pt", "substrate_atoms": 147, "positions_from_the_learned_potential_A": [[-6.73, -1.29, 6.74], [-6.73, -3.88, 7.44], [-4.48, -2.59, 8.44], [-6.73, -3.88, 10.24], [-4.48, -2.59, 11.18], [-6.73, -1.29, 12.08], [-4.48, -2.59, 13.91], [-6.73, -1.29, 14.82], [-6.73, -3.88, 15.74], [-6.73, -1.29, 17.57], [-6.73, -3.88, 18.49], [-4.48, -2.59, 19.4], [-6.73, -3.88, 21.23], [-4.48, -2.59, 22.15], [-6.73, -1.29, 23.06], [-4.48, -2.59, 24.89], [-6.71, -1.23, 25.75], [-6.73, -3.88, 26.38], [-6.8, -1.27, 28.36], [-6.72, -3.88, 28.87], [-4.73, -2.8, 30.09], [-8.97, 2.59, 6.74], [-8.97, -0.0, 7.44], [-6.73, 1.3, 8.44], [-8.97, -0.0, 10.24], [-6.73, 1.29, 11.18], [-8.97, 2.59, 12.08], [-6.73, 1.29, 13.91], [-8.97, 2.59, 14.82], [-8.97, -0.0, 15.74], [-8.97, 2.59, 17.57], [-8.97, -0.0, 18.49], [-6.73, 1.29, 19.4], [-8.97, -0.0, 21.23], [-6.73, 1.29, 22.15], [-8.97, 2.59, 23.06], [-6.73, 1.29, 24.89], [-8.92, 2.57, 25.82], [-9.12, 0.02, 26.72], [-8.64, 2.45, 29.38], [-9.17, -0.18, 29.35], [-7.28, 0.14, 31.03], [-4.49, 2.59, 6.74], [-4.49, -0.0, 7.44], [-2.24, 1.3, 8.44], [-4.48, -0.0, 10.24], [-2.24, 1.29, 11.18], [-4.48, 2.59, 12.08], [-2.24, 1.29, 13.91], [-4.48, 2.59, 14.82], [-4.48, -0.0, 15.74], [-4.48, 2.59, 17.57], [-4.48, -0.0, 18.49], [-2.24, 1.29, 19.4], [-4.48, -0.0, 21.23], [-2.24, 1.29, 22.15], [-4.48, 2.59, 23.06], [-2.24, 1.29, 24.89], [-4.49, 2.59, 25.88], [-4.38, 0.1, 26.92], [-4.48, 2.59, 30.36], [-4.77, -0.06, 29.9], [-0.96, 1.4, 31.03], [-6.73, 6.47, 6.74], [-6.73, 3.88, 7.44], [-4.48, 5.18, 8.44], [-6.73, 3.88, 10.24], [-4.48, 5.18, 11.18], [-6.73, 6.47, 12.08], [-4.48, 5.18, 13.91], [-6.73, 6.47, 14.82], [-6.73, 3.88, 15.74], [-6.73, 6.47, 17.57], [-6.73, 3.88, 18.49], [-4.48, 5.18, 19.4], [-6.73, 3.88, 21.23], [-4.48, 5.18, 22.15], [-6.73, 6.47, 23.06], [-4.48, 5.18, 24.89], [-6.68, 6.42, 25.75], [-6.7, 3.75, 26.92], [-6.67, 6.53, 28.36], [-6.63, 4.16, 29.89], [-5.2, 6.23, 31.02], [-8.97, -5.18, 6.74], [-0.0, -0.0, 7.44], [-8.97, 5.18, 8.44], [-11.21, 3.88, 10.24], [-8.97, 5.18, 11.18], [-8.97, -5.18, 12.08], [-8.97, 5.18, 13.91], [-8.97, -5.18, 14.82], [0.0, 0.0, 15.74], [-8.97, -5.18, 17.57], [0.0, 0.0, 18.49], [-8.97, 5.18, 19.4], [0.0, 0.0, 21.23], [-8.97, 5.18, 22.15], [-8.97, -5.18, 23.06], [-8.97, 5.18, 24.89], [-9.04, -5.19, 25.75], [-11.15, 3.74, 26.72], [-8.95, -5.26, 28.36], [-10.95, 3.79, 29.35], [-9.03, 5.5, 30.08], [-2.24, 6.47, 6.74], [-2.24, 3.88, 7.44], [-8.97, -2.59, 8.44], [-2.24, 3.88, 10.24], [-8.97, -2.59, 11.18], [-2.24, 6.47, 12.08], [-8.97, -2.59, 13.91], [-2.24, 6.47, 14.82], [-2.24, 3.88, 15.74], [-2.24, 6.47, 17.57], [-2.24, 3.88, 18.49], [-8.97, -2.59, 19.4], [-2.24, 3.88, 21.23], [-8.97, -2.59, 22.15], [-2.24, 6.47, 23.06], [-8.97, -2.59, 24.89], [-2.28, 6.44, 25.83], [-2.38, 3.92, 26.92], [-2.53, 6.26, 29.34], [-2.05, 3.67, 29.89], [-8.66, -2.7, 30.08], [-2.24, -1.29, 6.74], [-4.49, 7.77, 7.44], [-2.24, 9.06, 8.44], [-4.48, 7.77, 10.24], [-2.24, 9.06, 11.18], [-2.24, -1.29, 12.08], [-2.24, 9.06, 13.91], [-2.24, -1.29, 14.82], [-4.48, 7.77, 15.74], [-2.24, -1.29, 17.57], [-4.48, 7.77, 18.49], [-2.24, 9.06, 19.4], [-4.48, 7.77, 21.23], [-2.24, 9.06, 22.15], [-2.24, -1.29, 23.06], [-2.24, 9.06, 24.89], [-2.25, -1.24, 25.81], [-4.4, 7.9, 26.72], [-2.28, -0.94, 29.42], [-4.53, 8.04, 29.35], [-2.23, 9.06, 30.49], [-2.23, 9.07, 45.1], [-8.22, 3.89, 44.79], [-7.9, -6.41, 44.1], [-8.42, 1.54, 44.1], [-6.08, 4.89, 44.11], [-3.95, 8.87, 43.31], [-10.18, -0.09, 43.31], [-10.51, 2.88, 43.31], [-8.22, 3.89, 42.35], [-0.74, 1.3, 42.2], [-9.48, 1.39, 41.3], [-3.18, 10.51, 41.3], [-3.01, 7.53, 41.3], [-9.94, 3.79, 40.45], [-7.27, 2.44, 40.45], [-7.43, 5.43, 40.45], [-0.74, 1.3, 39.57], [-2.23, 9.07, 39.38], [-6.48, 3.99, 38.5], [-9.17, 5.34, 38.51], [-8.99, 2.33, 38.51], [-9.19, -0.1, 37.62], [-10.99, 3.74, 37.62], [-4.45, 8.03, 37.62], [-2.24, 9.06, 36.74], [-8.22, 3.88, 36.55], [-7.99, -6.38, 35.69], [-8.43, 1.46, 35.69], [-6.01, 4.94, 35.69], [-3.95, 8.96, 34.77], [-10.26, -0.14, 34.77], [-10.44, 2.84, 34.77], [-8.25, 3.86, 33.94], [-5.21, 6.47, 33.75], [-9.37, 1.39, 32.85], [-3.23, 10.61, 32.84], [-3.07, 7.43, 32.84], [-10.0, 3.58, 31.88], [-7.11, 2.62, 31.94], [-7.51, 5.47, 32.13], [-4.48, 2.6, 45.1], [-1.49, 5.18, 44.79], [-3.42, 6.54, 44.1], [-1.69, 2.84, 44.1], [-8.32, -1.59, 44.11], [-6.19, 2.4, 43.31], [-3.45, 1.2, 43.31], [-3.79, 4.18, 43.31], [-1.49, 5.18, 42.35], [-5.22, 6.48, 42.2], [-2.75, 2.69, 41.3], [-5.42, 4.04, 41.3], [-5.26, 1.06, 41.3], [-3.21, 5.09, 40.45], [-9.51, -4.03, 40.45], [-9.68, -1.04, 40.45], [-5.22, 6.48, 39.57], [-4.48, 2.59, 39.38], [-8.72, -2.49, 38.5], [-2.44, 6.64, 38.51], [-2.27, 3.63, 38.51], [-2.47, 1.19, 37.62], [-4.27, 5.03, 37.62], [-6.69, 1.55, 37.62], [-4.48, 2.59, 36.77], [-1.48, 5.19, 36.56], [-3.48, 6.58, 35.69], [-1.68, 2.75, 35.7], [-8.25, -1.53, 35.69], [-6.2, 2.52, 34.84], [-3.55, 1.13, 34.84], [-3.68, 4.13, 34.84], [-1.5, 5.22, 33.94], [-7.47, 0.02, 33.76], [-2.75, 2.61, 32.92], [-5.36, 4.09, 32.92], [-5.33, 1.09, 32.91], [-3.14, 4.86, 31.94], [-9.44, -3.99, 32.14], [-9.83, -0.89, 31.88], [-6.72, -3.88, 45.1], [-3.73, -1.29, 44.79], [-5.66, 0.06, 44.1], [-6.17, 8.02, 44.1], [-1.59, -0.29, 44.11], [-8.43, -4.07, 43.31], [-7.93, 6.38, 43.31], [-6.03, -2.29, 43.31], [-3.73, -1.29, 42.35], [-7.47, 0.01, 42.2], [-5.0, -3.79, 41.3], [-7.66, -2.43, 41.3], [-7.5, -5.42, 41.3], [-5.45, -1.39, 40.45], [-5.02, 8.92, 40.45], [-2.95, 0.25, 40.45], [-7.46, 0.0, 39.57], [-6.72, -3.88, 39.38], [-1.99, -1.19, 38.5], [-4.68, 0.16, 38.51], [-4.51, -2.84, 38.51], [-6.95, 6.37, 37.62], [-6.51, -1.44, 37.62], [-8.94, -4.92, 37.62], [-6.72, -3.88, 36.77], [-3.72, -1.29, 36.56], [-5.75, 0.09, 35.69], [-6.16, 7.93, 35.69], [-1.52, -0.26, 35.69], [-8.44, -3.96, 34.83], [-8.03, 6.32, 34.84], [-5.93, -2.34, 34.84], [-3.69, -1.31, 33.94], [-0.75, 1.29, 33.76], [-4.94, -3.82, 32.88], [-7.68, -2.36, 32.88], [-7.56, -5.46, 32.88], [-5.45, -1.48, 32.14], [-4.81, 8.97, 31.88], [-3.18, 0.3, 31.95]], "relaxed_positions_A": [[-6.73, -1.29, 6.74], [-6.73, -3.88, 7.44], [-4.48, -2.59, 8.44], [-6.73, -3.88, 10.24], [-4.48, -2.59, 11.18], [-6.73, -1.29, 12.08], [-4.48, -2.59, 13.91], [-6.73, -1.29, 14.82], [-6.73, -3.88, 15.74], [-6.73, -1.29, 17.57], [-6.73, -3.88, 18.49], [-4.48, -2.59, 19.4], [-6.73, -3.88, 21.23], [-4.48, -2.59, 22.15], [-6.73, -1.29, 23.06], [-4.48, -2.59, 24.89], [-6.71, -1.23, 25.76], [-6.73, -3.88, 26.41], [-6.78, -1.25, 28.38], [-6.71, -3.87, 28.93], [-4.7, -2.8, 30.12], [-8.97, 2.59, 6.74], [-8.97, -0.0, 7.44], [-6.73, 1.3, 8.44], [-8.97, -0.0, 10.24], [-6.73, 1.29, 11.18], [-8.97, 2.59, 12.08], [-6.73, 1.29, 13.91], [-8.97, 2.59, 14.82], [-8.97, 0.0, 15.74], [-8.97, 2.59, 17.57], [-8.97, 0.0, 18.49], [-6.73, 1.29, 19.4], [-8.97, 0.0, 21.23], [-6.73, 1.29, 22.15], [-8.97, 2.59, 23.06], [-6.73, 1.29, 24.89], [-8.92, 2.57, 25.85], [-9.12, -0.0, 26.71], [-8.65, 2.47, 29.23], [-9.17, -0.17, 29.37], [-7.26, 0.18, 31.04], [-4.49, 2.59, 6.74], [-4.49, -0.0, 7.44], [-2.24, 1.3, 8.44], [-4.48, -0.0, 10.24], [-2.24, 1.29, 11.18], [-4.48, 2.59, 12.08], [-2.24, 1.29, 13.91], [-4.48, 2.59, 14.82], [-4.48, 0.0, 15.74], [-4.48, 2.59, 17.57], [-4.48, 0.0, 18.49], [-2.24, 1.29, 19.4], [-4.48, 0.0, 21.23], [-2.24, 1.29, 22.15], [-4.48, 2.59, 23.06], [-2.24, 1.29, 24.89], [-4.49, 2.59, 25.87], [-4.41, 0.08, 26.84], [-4.48, 2.6, 30.44], [-4.73, -0.05, 29.97], [-1.0, 1.39, 31.04], [-6.73, 6.47, 6.74], [-6.73, 3.88, 7.44], [-4.48, 5.18, 8.44], [-6.73, 3.88, 10.24], [-4.48, 5.18, 11.18], [-6.73, 6.47, 12.08], [-4.48, 5.18, 13.91], [-6.73, 6.47, 14.82], [-6.73, 3.88, 15.74], [-6.73, 6.47, 17.57], [-6.73, 3.88, 18.49], [-4.48, 5.18, 19.4], [-6.73, 3.88, 21.23], [-4.48, 5.18, 22.15], [-6.73, 6.47, 23.06], [-4.48, 5.18, 24.89], [-6.68, 6.43, 25.76], [-6.69, 3.79, 26.84], [-6.67, 6.52, 28.38], [-6.67, 4.15, 29.99], [-5.18, 6.21, 31.04], [-8.97, -5.18, 6.74], [-0.0, -0.0, 7.44], [-8.97, 5.18, 8.44], [-11.21, 3.88, 10.24], [-8.97, 5.18, 11.18], [-8.97, -5.18, 12.08], [-8.97, 5.18, 13.91], [-8.97, -5.18, 14.82], [0.0, 0.0, 15.74], [-8.97, -5.18, 17.57], [0.0, 0.0, 18.49], [-8.97, 5.18, 19.4], [0.0, 0.0, 21.23], [-8.97, 5.18, 22.15], [-8.97, -5.18, 23.06], [-8.97, 5.18, 24.89], [-9.04, -5.2, 25.76], [-11.14, 3.76, 26.71], [-8.96, -5.24, 28.38], [-10.96, 3.79, 29.37], [-9.06, 5.51, 30.14], [-2.24, 6.47, 6.74], [-2.24, 3.88, 7.44], [-8.97, -2.59, 8.44], [-2.24, 3.88, 10.24], [-8.97, -2.59, 11.18], [-2.24, 6.47, 12.08], [-8.97, -2.59, 13.91], [-2.24, 6.47, 14.82], [-2.24, 3.88, 15.74], [-2.24, 6.47, 17.57], [-2.24, 3.88, 18.49], [-8.97, -2.59, 19.4], [-2.24, 3.88, 21.23], [-8.97, -2.59, 22.15], [-2.24, 6.47, 23.06], [-8.97, -2.59, 24.89], [-2.29, 6.44, 25.85], [-2.35, 3.9, 26.83], [-2.5, 6.26, 29.21], [-2.04, 3.7, 29.97], [-8.65, -2.67, 30.14], [-2.24, -1.29, 6.74], [-4.49, 7.77, 7.44], [-2.24, 9.06, 8.44], [-4.48, 7.77, 10.24], [-2.24, 9.06, 11.18], [-2.24, -1.29, 12.08], [-2.24, 9.06, 13.91], [-2.24, -1.29, 14.82], [-4.48, 7.77, 15.74], [-2.24, -1.29, 17.57], [-4.48, 7.77, 18.49], [-2.24, 9.06, 19.4], [-4.48, 7.77, 21.23], [-2.24, 9.06, 22.15], [-2.24, -1.29, 23.06], [-2.24, 9.06, 24.89], [-2.25, -1.23, 25.84], [-4.41, 7.9, 26.71], [-2.3, -0.95, 29.25], [-4.52, 8.04, 29.36], [-2.23, 9.06, 30.51], [-2.23, 9.07, 45.16], [-8.21, 3.88, 44.84], [-7.9, -6.41, 44.16], [-8.42, 1.54, 44.16], [-6.08, 4.88, 44.16], [-3.95, 8.87, 43.37], [-10.17, -0.09, 43.37], [-10.51, 2.88, 43.37], [-8.21, 3.88, 42.41], [-0.74, 1.3, 42.26], [-9.48, 1.39, 41.36], [-3.17, 10.51, 41.36], [-3.01, 7.53, 41.36], [-9.94, 3.79, 40.51], [-7.27, 2.44, 40.51], [-7.43, 5.43, 40.51], [-0.74, 1.29, 39.63], [-2.23, 9.06, 39.43], [-6.47, 3.98, 38.56], [-9.17, 5.34, 38.56], [-8.99, 2.33, 38.56], [-9.19, -0.1, 37.68], [-10.99, 3.73, 37.68], [-4.45, 8.02, 37.68], [-2.23, 9.06, 36.78], [-8.22, 3.88, 36.63], [-8.0, -6.39, 35.73], [-8.43, 1.46, 35.74], [-6.02, 4.94, 35.74], [-3.95, 8.96, 34.81], [-10.26, -0.14, 34.8], [-10.44, 2.83, 34.8], [-8.26, 3.86, 34.0], [-5.19, 6.46, 33.8], [-9.37, 1.4, 32.86], [-3.25, 10.59, 32.86], [-3.07, 7.42, 32.86], [-10.02, 3.62, 31.95], [-7.13, 2.6, 32.03], [-7.52, 5.46, 32.19], [-4.48, 2.59, 45.16], [-1.49, 5.18, 44.84], [-3.42, 6.53, 44.16], [-1.69, 2.84, 44.16], [-8.32, -1.59, 44.16], [-6.19, 2.4, 43.37], [-3.45, 1.2, 43.37], [-3.79, 4.18, 43.37], [-1.49, 5.18, 42.41], [-5.22, 6.48, 42.26], [-2.75, 2.68, 41.36], [-5.42, 4.04, 41.36], [-5.26, 1.05, 41.36], [-3.21, 5.09, 40.51], [-9.51, -4.03, 40.51], [-9.68, -1.05, 40.51], [-5.22, 6.47, 39.63], [-4.48, 2.59, 39.43], [-8.72, -2.49, 38.56], [-2.44, 6.63, 38.56], [-2.27, 3.63, 38.56], [-2.47, 1.19, 37.68], [-4.26, 5.03, 37.68], [-6.69, 1.55, 37.68], [-4.48, 2.59, 36.82], [-1.49, 5.19, 36.63], [-3.48, 6.57, 35.74], [-1.67, 2.75, 35.74], [-8.26, -1.52, 35.74], [-6.22, 2.52, 34.91], [-3.56, 1.12, 34.9], [-3.67, 4.12, 34.9], [-1.49, 5.23, 33.99], [-7.48, 0.04, 33.8], [-2.75, 2.61, 32.98], [-5.36, 4.08, 32.98], [-5.33, 1.09, 32.98], [-3.15, 4.87, 32.01], [-9.44, -3.99, 32.19], [-9.79, -0.9, 31.95], [-6.72, -3.88, 45.16], [-3.73, -1.29, 44.84], [-5.66, 0.06, 44.16], [-6.17, 8.01, 44.16], [-1.59, -0.3, 44.16], [-8.43, -4.07, 43.37], [-7.93, 6.38, 43.37], [-6.03, -2.3, 43.37], [-3.73, -1.3, 42.41], [-7.46, 0.0, 42.26], [-5.0, -3.79, 41.36], [-7.66, -2.44, 41.36], [-7.5, -5.42, 41.36], [-5.45, -1.39, 40.51], [-5.02, 8.91, 40.51], [-2.95, 0.25, 40.51], [-7.46, -0.0, 39.63], [-6.72, -3.88, 39.43], [-1.99, -1.19, 38.56], [-4.68, 0.16, 38.56], [-4.51, -2.85, 38.56], [-6.95, 6.37, 37.68], [-6.51, -1.44, 37.68], [-8.93, -4.92, 37.68], [-6.72, -3.88, 36.81], [-3.72, -1.3, 36.63], [-5.75, 0.08, 35.74], [-6.15, 7.92, 35.73], [-1.53, -0.27, 35.74], [-8.46, -3.95, 34.89], [-8.04, 6.3, 34.88], [-5.92, -2.35, 34.88], [-3.68, -1.32, 34.0], [-0.78, 1.27, 33.79], [-4.91, -3.82, 32.93], [-7.69, -2.34, 32.94], [-7.58, -5.48, 32.94], [-5.45, -1.47, 32.19], [-4.86, 8.93, 31.94], [-3.17, 0.29, 32.03]], "largest_force_eV_per_A": 0.059}, "notes_on_the_results": {"warnings": ["The Fermi level has reached r²SCAN's own valence band, whose carriers hold it back, so the barriers are less sure. The edges are read just behind the relaxed atoms.", "A negative barrier's size isn't reliable, since the edges were corrected after the charge had settled, and the k-mesh misses the band's extremum. It means that there is little or no barrier, and that the other is about the gap.", "The joined cell has rearranged, moving an atom of Mg in Mg₂Ge by 1.9 Å, and another search could end elsewhere.", "The pairs of endings don't all have the same shares of the elements at their interfaces. Between those that differ, the true order depends on the elements' chemical potentials, which the ranking leaves out.", "The comparison with measurements ranked the pairs of endings by their works of separation less the learned potential's costs of cutting their faces, and wasn't repeated with this ranking."]}, "run_times": ["structure search with the learned potential PET-MAD and D3 (267 atoms): 1,057 s on 16 vCPUs (AMD EPYC).", "r²SCAN+rVV10 potentials and edges of a bulk crystal in our DFT code (3 atoms): 4 s on 16 vCPUs (AMD EPYC).", "HSE06 band edges of a bulk crystal in our DFT code (3 atoms): 9 s on 16 vCPUs (AMD EPYC).", "r²SCAN+rVV10 relaxation of a slab in our DFT code, 7 runs (120 to 267 atoms): 110 to 1,115 s each on 16 vCPUs (AMD EPYC, Intel Xeon).", "r²SCAN+rVV10 single point of a slab in our DFT code, 3 runs (267 atoms): 463 to 1,075 s each on 60 vCPUs (AMD EPYC, Intel Xeon).", "r²SCAN+rVV10 single point of a slab in our DFT code, 4 runs (120 to 147 atoms): 138 to 359 s each on 16 vCPUs (AMD EPYC).", "r²SCAN+rVV10 single points of two or three slabs that differ in their far faces, for the ranking, in our DFT code (40 to 48 atoms): 376 s on 16 vCPUs (Intel Xeon).", "HSE06 band edges of Mg₂Ge, at listed points and over the zone, in our DFT code (3 atoms): 7 s on 16 vCPUs (AMD EPYC)."]}